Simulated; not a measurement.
{"subject": "Segregation of Bi to the Σ9 (221)[1-10] symmetric tilt boundary of Cu (fcc)", "series": ["Guests at the Σ9 (221)[1-10] symmetric tilt boundary of Cu (fcc), in which the guest changes", "Bi at the grain boundaries of Cu (fcc), in which the boundary changes", "Bi at the Σ9 (221)[1-10] symmetric tilt boundary of fcc metals, in which the host changes"], "method": "Plane-wave PAW r²SCAN, at a cutoff of 450 eV, with no spin–orbit coupling, zero-point energy or entropy. The periodic cell has 160 sites and one guest for every 0.77 nm² of the boundary, 9.1 Å from its images. Its size is fixed, and its second boundary, whose atoms are held, is 12.2 Å away. The learned potential PET-MAD proposed forms at the boundary from 21 starts. r²SCAN relaxed 6 of those forms, mostly the likeliest to be lowest. The perfect crystal, in a cell of 108 sites, was searched likewise. The starts had the guest both on sites and in holes, and an atom that it replaces goes to the perfect crystal. A guest beside a vacancy wasn't tried, and a large one may lie lower there. Relaxations ran to 0.015 eV/Å, looser than the program's default, on 5 k-points with a Gaussian smearing of 0.25 eV. Each energy is a single point on 31 k-points, at a smearing of 0.15 eV, with a search for lower electronic states, extrapolated to no smearing. In those the program solves a few k-points and interpolates to the rest, which isn't its default, and the search's trials take a coarser mesh. The other cells' meshes are about as dense. The other methods are such single points on r²SCAN's lowest structures, scaled to their own volume of Cu: PBEsol (360 eV, lengths × 0.9964) and RPBE (360 eV, lengths × 1.0269). Neighbours are an element's atoms up to 1.25 times as far as its nearest. A segregation energy is a form's energy less that of the guest's lowest form in the perfect crystal, so a negative one means that the boundary binds it. Whether the guest would dissolve or precipitate isn't tested.", "known_errors": "In our tests on 14 cases in metals, twice the area moved the lowest segregation energy by 0.04 eV on average (6% of the mean size, and at most 0.20 eV), and the change in the work of separation by 0.05 eV on average (5% of the mean size, and at most 0.39 eV). Harder searches on other potentials found a form over 0.05 eV lower, in the bulk or at the boundary, in none of 40 random cases, and on the faces in 1 of 40.", "lab_check": "This sort missed its lab check, of segregation energies in metals. Differences between guests' enthalpies in one metal were off by 0.43 eV, or 139% of their measured size. The median of three of our higher-energy boundaries stood for a polycrystal. Ours is the lowest site's energy at 0 K, while a measurement is made hot, and averages over many sites.", "clean_boundary": {"method": "r²SCAN", "crystal": "fcc", "sigma": 9, "disorientation_deg": 38.94, "energy_J_m2": 0.876, "excess_volume_A": 0.25, "work_of_separation_J_m2": 2.66, "roomiest_hole_radius_A": 1.96, "roomiest_hole_radius_in_the_bulk_A": 1.79, "repeat_in_coincidence_cells": 1, "found_by": "A search of 1,177 trials on interatomic potentials, ranked by the learned PET-MAD, varied the grains' slide, the boundary's number of atoms and its repeat, at the crystal's composition. r²SCAN relaxed the lowest candidates, and this is the lowest of those that ended soundly, or the simplest that ties with it."}, "in_the_perfect_crystal": [{"form": "in place of Cu", "r²SCAN": {"site_without_the_guest": {"neighbours": "12 Cu at a mean 2.53 Å", "Voronoi_volume_A3": 11.4}, "guest_to_neighbours_A": {"Cu": [2.67, 2.67, 2.67, 2.67, 2.67, 2.67, 2.67, 2.67, 2.67, 2.67, 2.67, 2.67]}, "guest_Voronoi_volume_A3": 13.4, "largest_move_of_the_host_A": 0.14, "guest_Bader_charge_e": 0.14}}], "at_the_boundary": [{"form": "in place of Cu, 1.1 Å from the plane (the roomiest site)", "such_places_per_nm2": 10.43, "r²SCAN": {"site_without_the_guest": {"neighbours": "10 Cu at a mean 2.50 Å", "Voronoi_volume_A3": 12.4}, "guest_off_that_site_A": 0.38, "guest_to_neighbours_A": {"Cu": [2.51, 2.63, 2.63, 2.68, 2.68, 2.81, 2.81, 2.81, 2.82, 2.82, 2.92]}, "guest_Voronoi_volume_A3": 15.0, "largest_move_of_the_host_A": 0.32, "guest_Bader_charge_e": 0.23, "segregation_energy_eV": -0.64}}, {"form": "in place of Cu, 1.6 Å from the plane", "such_places_per_nm2": 10.43, "r²SCAN": {"site_without_the_guest": {"neighbours": "12 Cu at a mean 2.58 Å", "Voronoi_volume_A3": 12.1}, "guest_to_neighbours_A": {"Cu": [2.6, 2.6, 2.61, 2.62, 2.65, 2.66, 2.79, 2.79, 2.81, 2.83, 2.83, 2.9, 3.22]}, "guest_Voronoi_volume_A3": 14.5, "largest_move_of_the_host_A": 0.26, "guest_Bader_charge_e": 0.15, "segregation_energy_eV": -0.56}}, {"form": "in place of Cu, 0.5 Å from the plane", "such_places_per_nm2": 10.43, "r²SCAN": {"site_without_the_guest": {"neighbours": "10 Cu at a mean 2.47 Å", "Voronoi_volume_A3": 11.7}, "guest_to_neighbours_A": {"Cu": [2.54, 2.63, 2.63, 2.64, 2.65, 2.66, 2.66, 2.67, 2.67, 2.69]}, "guest_Voronoi_volume_A3": 14.5, "largest_move_of_the_host_A": 0.27, "guest_Bader_charge_e": 0.12, "segregation_energy_eV": -0.47}}, {"form": "in place of Cu, 2.2 Å from the plane", "such_places_per_nm2": 10.43, "r²SCAN": {"site_without_the_guest": {"neighbours": "11 Cu at a mean 2.52 Å", "Voronoi_volume_A3": 12.0}, "guest_to_neighbours_A": {"Cu": [2.58, 2.58, 2.6, 2.6, 2.64, 2.64, 2.73, 2.73, 2.75, 2.75, 2.84]}, "guest_Voronoi_volume_A3": 14.2, "largest_move_of_the_host_A": 0.28, "guest_Bader_charge_e": 0.15, "segregation_energy_eV": -0.36}}, {"form": "in place of Cu, 2.7 Å from the plane", "such_places_per_nm2": 10.43, "r²SCAN": {"site_without_the_guest": {"neighbours": "12 Cu at a mean 2.54 Å", "Voronoi_volume_A3": 11.5}, "guest_off_that_site_A": 0.77, "guest_to_neighbours_A": {"Cu": [2.67, 2.67, 2.7, 2.7, 2.7, 2.72, 2.75, 2.77, 2.88, 3.04, 3.13, 3.18, 3.23, 3.25]}, "guest_Voronoi_volume_A3": 15.5, "largest_move_of_the_host_A": 1.15, "guest_Bader_charge_e": 0.19, "segregation_energy_eV": -0.2}}], "lowest_form": {"segregation_energy_eV": {"r²SCAN": -0.64, "PBEsol": -0.69, "RPBE": -0.55}, "agreement": "The methods agree on the sign. In r²SCAN, PBEsol and RPBE the boundary binds the guest. They span 0.14 eV, or 20% of the largest."}, "cohesion": {"method": "The cell is parted at the weakest cut that was found for the clean boundary (others may be as weak) by 13 Å of vacuum, with a dipole correction, and relaxed. The change in the work of separation is the guest's energy on the faces less that in its lowest form at the boundary (Rice and Wang's measure), so a positive one strengthens it and a negative one embrittles it. This is ideal brittle parting, with no plasticity, and it matters only as far as the guest gathers there. r²SCAN relaxed 3 of the potential's forms on the faces.", "lab_check": "This sort passed its lab check, of the sign of a guest's effect on cohesion in metals. Most of those measurements are loose, and the size of the change is unchecked.", "with_the_guest_in_its_lowest_form_on_or_just_under_either_face": {"form": "in place of Cu, 0.7 Å beyond the outermost plane of a face", "r²SCAN": {"site_without_the_guest": {"neighbours": "7 Cu at a mean 2.48 Å"}, "guest_off_that_site_A": 0.68, "guest_to_neighbours_A": {"Cu": [2.69, 2.69, 2.82, 2.82, 2.84, 2.84, 3.04]}, "largest_move_of_the_host_A": 0.09, "guest_Bader_charge_e": 0.05, "change_in_work_function_eV": -0.09, "segregation_energy_eV": -3.13}, "change_in_work_of_separation_eV_per_guest": {"r²SCAN": -2.49, "PBEsol": -2.27, "RPBE": -1.96}, "at_this_coverage": {"r²SCAN": {"J_m2": -0.52, "percent_of_the_clean_work": -19.6}}, "agreement": "The methods agree on the sign. In r²SCAN, PBEsol and RPBE it lowers the work of separation of the boundary. They span 0.53 eV, or 21% of the largest."}, "with_the_guest_left_where_that_cut_finds_it": {"form": "in place of Cu, 0.6 Å beyond the outermost plane of a face", "r²SCAN": {"site_without_the_guest": {"neighbours": "9 Cu at a mean 2.51 Å"}, "guest_off_that_site_A": 1.14, "guest_to_neighbours_A": {"Cu": [2.74, 2.74, 2.76, 2.76, 2.78, 2.79, 3.43]}, "largest_move_of_the_host_A": 0.07, "guest_Bader_charge_e": 0.08, "change_in_work_function_eV": -0.21, "segregation_energy_eV": -2.73}, "change_in_work_of_separation_eV_per_guest": {"r²SCAN": -2.09, "PBEsol": -1.87, "RPBE": -1.62}, "at_this_coverage": {"r²SCAN": {"J_m2": -0.44, "percent_of_the_clean_work": -16.4}}, "agreement": "The methods agree on the sign. In r²SCAN, PBEsol and RPBE it lowers the work of this parting, which isn't the easiest. They span 0.47 eV, or 22% of the largest."}}, "structure": {"about": "The lowest form at the boundary, relaxed in r²SCAN, in Å, from the guest outwards. The boundary is normal to z.", "cell": [[5.057, 7.585, 0.0], [-5.057, 7.585, 0.0], [0.0, 0.0, 24.346]], "atoms": "Bi 0.00 0.00 0.00; Cu -0.04 -2.15 1.29; Cu 1.39 2.23 0.13; Cu -1.40 2.22 0.13; Cu 2.65 -0.09 -0.36; Cu -2.65 -0.08 -0.37; Cu -0.03 1.58 2.32; Cu 1.28 1.17 -2.21; Cu 1.28 -2.33 -0.91; Cu -1.31 -2.33 -0.91; Cu -1.32 1.17 -2.21; Cu -0.02 -0.99 -2.74; Cu 1.21 -0.59 2.93; Cu -1.28 -0.59 2.92; Cu 2.49 -1.90 1.23; Cu -2.56 -1.89 1.23; Cu -0.01 3.27 -1.62; Cu 2.49 1.46 2.24; Cu -2.54 1.47 2.24; Cu 2.52 -1.00 -2.72; Cu -2.56 -1.00 -2.71; Cu 1.20 3.73 1.87; Cu -1.27 3.73 1.87; Cu 2.54 3.28 -1.66; Cu -2.57 3.27 -1.65; Cu -0.03 -2.72 3.61; Cu 3.79 1.15 -2.22; Cu -3.83 1.15 -2.22; Cu 1.30 -4.00 1.83; Cu -0.02 -4.31 -1.62; Cu -1.37 -4.00 1.83; Cu -0.03 2.40 -3.97; Cu 1.24 0.28 -4.53; Cu -1.30 0.28 -4.53; Cu 1.24 -3.06 -3.37; Cu -1.28 -3.06 -3.37; Cu -0.04 0.68 4.70; Cu 3.74 -0.57 2.92; Cu -3.81 -0.57 2.92; Cu 2.48 -2.66 3.60; Cu 1.24 2.78 4.13; Cu -2.54 -2.66 3.60; Cu -1.31 2.78 4.13; Cu 2.51 2.41 -3.99; Cu -2.56 2.41 -3.99; Cu 2.48 0.67 4.69; Cu -2.55 0.67 4.69; Cu -0.03 -1.82 -5.14; Cu 1.24 5.28 -0.88; Cu -1.27 5.28 -0.88; Cu 1.22 -1.41 5.34; Cu -1.29 -1.41 5.34; Cu 1.22 -5.58 0.10; Cu -1.23 -5.59 0.10; Cu 1.24 4.51 -3.36; Cu -1.29 4.51 -3.36; Cu -0.03 5.75 1.23; Cu 3.77 0.28 -4.53; Cu -3.82 0.28 -4.53; Cu 2.50 -1.82 -5.13; Cu -2.56 -1.82 -5.13; Cu -0.03 4.95 3.62; Cu 1.23 -4.85 4.12; Cu -1.30 -4.85 4.12; Cu -0.03 1.56 -6.32; Cu -0.03 -6.13 2.23; Cu -0.03 -5.17 -3.99; Cu 3.75 -1.40 5.35; Cu -3.82 -1.40 5.35; Cu 1.23 1.94 6.49; Cu -1.30 1.94 6.49; Cu -0.04 -3.55 5.92; Cu 1.23 3.67 -5.75; Cu -1.29 3.67 -5.75; Cu 2.50 1.56 -6.32; Cu -2.56 1.56 -6.32; Cu 1.23 -0.56 -6.89; Cu -1.30 -0.56 -6.89; Cu 1.23 -3.91 -5.75; Cu -1.30 -3.91 -5.75; Cu -0.04 -0.14 7.11; Cu -0.02 6.58 -2.71; Cu -0.04 4.05 5.92; Cu 2.49 -3.53 5.91; Cu -2.56 -3.53 5.91; Cu 0.00 7.49 -0.38; Cu 2.49 -0.14 7.11; Cu -2.56 -0.14 7.11; Cu -0.03 5.76 -5.12; Cu 3.75 1.93 6.48; Cu 3.76 -0.57 -6.89; Cu -3.83 -0.56 -6.89; Cu -0.04 -2.65 -7.53; Cu 1.22 -2.25 7.69; Cu -1.30 -2.25 7.69; Cu 2.49 -2.65 -7.52; Cu -0.03 -6.93 4.69; Cu -2.57 -2.65 -7.52; Cu -0.04 0.70 -8.64; Cu 1.23 2.84 -8.12; Cu 1.23 -5.66 6.48; Cu -1.30 2.84 -8.12; Cu -0.03 -6.02 -6.32; Cu -0.04 3.21 8.26; Cu -0.04 4.93 -7.52; Cu 2.49 0.70 -8.64; Cu 1.22 1.12 8.89; Cu -2.57 0.70 -8.64; Cu -1.31 1.13 8.89; Cu 2.49 3.21 8.26; Cu -2.57 3.21 8.26; Cu -0.04 -4.38 8.26; Cu 1.23 5.34 7.69; Cu -1.30 5.34 7.69; Cu 1.22 -1.42 -9.29; Cu -1.31 -1.42 -9.29; Cu 1.22 -4.75 -8.12; Cu -1.30 -4.75 -8.12; Cu -0.04 -0.97 9.48; Cu 3.75 1.12 8.88; Cu -3.83 1.12 8.88; Cu 2.49 -0.97 9.48; Cu -2.57 -0.97 9.48; Cu 3.75 -1.42 -9.29; Cu -3.84 -1.42 -9.29; Cu -0.04 7.44 7.11; Cu -0.05 -3.47 -9.93; Cu 1.22 -3.10 10.01; Cu -1.31 -3.10 10.01; Cu 1.22 1.94 -10.44; Cu -1.31 1.94 -10.44; Cu -0.05 4.11 -9.93; Cu 2.48 -3.47 -9.93; Cu -2.57 -3.47 -9.93; Cu -0.04 2.37 10.65; Cu -0.05 -0.11 -10.95; Cu 1.22 4.48 10.01; Cu -1.31 4.48 10.01; Cu -0.04 -6.89 -8.64; Cu 2.48 2.37 10.65; Cu -2.57 2.37 10.65; Cu 2.48 -0.11 -10.95; Cu -2.57 -0.11 -10.95; Cu 3.75 1.94 -10.44; Cu 1.22 0.32 11.30; Cu -1.31 0.32 11.30; Cu -0.04 6.62 9.48; Cu -0.04 -5.22 10.65; Cu 3.75 0.32 11.30; Cu 1.22 -5.64 -10.44; Cu -3.84 0.32 11.30; Cu -0.05 -1.85 11.81; Cu 2.48 -1.85 11.81; Cu -2.57 -1.85 11.81; Cu 1.22 3.69 -12.04; Cu -1.31 3.69 -12.04; Cu 1.22 -3.90 -12.04; Cu -1.31 -3.90 -12.04; Cu -0.05 5.73 11.81; Cu -0.05 7.48 -10.95"}, "run_times": ["relaxations with the learned potential PET-MAD, which propose the guest's sites, 3 runs (108 to 160 atoms): 121 to 309 s each on 16 vCPUs (AMD EPYC).", "r²SCAN relaxation, 5 runs (108 to 160 atoms): 86 to 332 s each on 8 vCPUs (AMD EPYC).", "r²SCAN single point, with a search for lower electronic states, in the DFT code, 10 runs (108 to 161 atoms): 354 to 1,080 s each on 16 vCPUs (AMD EPYC).", "PBEsol stresses of the perfect crystal, for its lattice, in the DFT code (1 atoms): 4 s on 16 vCPUs (AMD EPYC).", "PBEsol single point, with a search for lower electronic states, in the DFT code, 2 runs (108 atoms): 314 to 319 s each on 8 vCPUs (AMD EPYC).", "RPBE stresses of the perfect crystal, for its lattice, in the DFT code (1 atoms): 5 s on 16 vCPUs (AMD EPYC).", "RPBE single point, with a search for lower electronic states, in the DFT code, 2 runs (108 atoms): 337 to 466 s each on 8 vCPUs (AMD EPYC).", "r²SCAN relaxation, 13 runs (160 to 161 atoms): 99 to 401 s each on 16 vCPUs (AMD EPYC).", "r²SCAN single point, with a search for lower electronic states, in the DFT code, 2 runs (160 atoms): 53 to 70 s each on one H200.", "PBEsol single point, with a search for lower electronic states, in the DFT code (160 atoms): 668 s on 16 vCPUs (AMD EPYC).", "PBEsol single point, with a search for lower electronic states, in the DFT code, 4 runs (160 atoms): 25 to 35 s each on one H200.", "RPBE single point, with a search for lower electronic states, in the DFT code (160 atoms): 430 s on 16 vCPUs (AMD EPYC).", "RPBE single point, with a search for lower electronic states, in the DFT code, 4 runs (160 atoms): 28 to 38 s each on one H200.", "r²SCAN relaxation (160 atoms): 14 s on one H200."]}